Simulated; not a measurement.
{"formula": "FrSnP", "space_group": "P6_3mc", "property": "Bader charges", "method": {"name": "r²SCAN+rVV10, with Bader's analysis of the density", "program": "our DFT code", "known_error": "In our tests on over 100 crystals, our DFT code's and VASP's mean charges of an element differed by 0.01 e in the median, and by about 0.3 e at most, in perchlorates, where our DFT code's match a calculation with all the electrons."}, "notes": ["A Bader charge is not an oxidation state: in a salt it's usually smaller, and in an alloy it also counts how the atoms share the space.", "Our own script averages the atoms' charges, and gives any maximum of the density on a bond between two like atoms of a non-metal or metalloid to those atoms.", "The values leave out spin–orbit coupling.", "The remaining notes are on the crystal's structure and ground state.", "Nearly all the compounds of Fr from which the hull is built are copies of like elements' compounds, so a missing competing phase is likelier than usual."], "caution": "The crystal's structure or ground state is in some doubt; see the notes after the results.", "structure": {"cell": {"a": 4.092, "c": 14.123}, "sites": [["Fr", "2b", "1/3", "2/3", 0], ["Sn", "2a", 0, 0, 0.2298], ["P", "2b", "1/3", "2/3", 0.3167]], "relaxed_in": "r²SCAN+rVV10", "starting_structure": "a guess, made by putting other elements into another crystal's structure, with its cell estimated from like compounds, by learned potentials and a fit to DFT's volumes"}, "values": {"mean_charges_e": {"Fr": 0.69, "Sn": 0.4, "P": -1.09}, "mean_basin_volumes_Å3": {"Fr": 39.8, "Sn": 32.4, "P": 30.1}}, "ground_state": {"method": "r²SCAN+rVV10", "program": "our DFT code", "energy_above_hull_meV_per_atom": 29, "magnetic_order": "none"}, "notes_on_the_results": {"notes": ["The remaining notes are on the crystal's structure and ground state.", "At its size, the gap in r²SCAN+rVV10 is typically 20 to 40% too narrow, by our tests, and can be under half the real one."]}, "run_times": {"this_property": ["Our DFT code, r²SCAN+rVV10 single point with Bader charges (6 atoms, 243 k-points): 26 s on 4 vCPUs (Intel Xeon)."]}}